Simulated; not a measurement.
{"material": "Pm-3m AuZn(110) on P6₃/mmc WS₂(0001)", "family": "metals on semiconductors and insulators", "design": {"substrate": "WS2", "film": "AuZn", "fit": 1}, "method": "One abrupt interface between two stoichiometric slabs in vacuum, at 0 K, with the film strained to the substrate. Each crystal was relaxed beforehand in r²SCAN+rVV10 in VASP. The learned potential PET-MAD ranked its faces and endings, and with D3 chose the arrangement, and but for a ferromagnet set the film's thinning and inner displacements and each slab's far face, which DFT holds as they are. r²SCAN+rVV10 in our DFT code (PAW, 480 eV, dipole correction) relaxed up to 6 Å on each side of the interface, and the same atoms of each slab alone, for up to three pairs of endings. The values are those of the pair with the highest work of separation less what its two cuts cost in the potential. Band edges are those of the unstrained bulk crystals in HSE06, plus any spin–orbit shift from r²SCAN in VASP, lined up by the atoms' potentials in each slab's middle, and followed to the interface along any field there.", "check_against_measurements": {"summary": "The barriers were compared with published measurements on 249 pairs, whatever face was measured and with a pair's two barriers related by its measured gap, and were 0.45 eV off for electrons and 0.53 for holes (root mean square), with the largest misses on wide gaps. Their differences between two substrates under one metal beat predicting none, though for electrons only narrowly without the gaps of over 5 eV, but those between two metals on one substrate didn't: they were 0.44 eV off against 0.38, though 70% of those measured at 0.2 eV or more had the right sign. The works were compared with those of 62 pairs, mostly from liquid drops on ceramics or glass and then raised by 28% (the median by which the solid metals' calculated surface energies exceed their liquids' measured surface tensions), and were 0.76 J/m² too high on average, most of all on nitrides, SiC and diamond, and their differences were worse than predicting none (1.04 against 0.54 J/m²). The dipole is unchecked. Where two metals' barriers were calculated to differ by 0.65 eV or more, the measured difference was typically a third of that, so a ranking of metals is the calculation's, and may not hold in real contacts. The 25 electron barriers that were calculated at 0.6 eV or less, with 1.5 eV or more for holes, were 0.5 eV too low on average. About a fifth of the library was added after this comparison: most of its magnets, ordered alloys and semimetals, every crystal of over 24 atoms, and those with Pr, Nd or a noble gas. Eleven electron barriers with those metals, seven of them Cr's, were then 0.77 eV off, or 0.43 without Cr on BN, which was 2.2 eV too low. Three more were stopped unfinished.", "properties": {"electron barrier": {"bar": "missed, with an error in a change of substrate of 0.63 eV, against a bar of 0.40 and 1.31 for predicting no change", "least_change_taken_as_resolved": "0.65 eV"}, "hole barrier": {"bar": "missed, with an error in a change of substrate of 0.80 eV, against a bar of 0.40 and 1.71 for predicting no change", "least_change_taken_as_resolved": "0.8 eV"}}, "failed": {"a barrier's change between two metals on one substrate": "an error of 0.44 eV, against a bar of 0.40 and 0.38 for predicting no change", "work of separation": "an error in a change of 1.04 J/m², against a bar of 0.45 and 0.54 for predicting no change"}}, "warnings": ["Nothing tests whether the two crystals would react, or whether this interface could be grown. Other faces, endings or oxygen contents can give very different values."], "caution": "Some of these results are doubtful; see the notes after them.", "substrate": {"formula": "WS2", "space_group": "P6_3/mmc", "lattice_lengths_A": [3.167, 3.167, 12.419], "face": "(0001)", "cells_in_the_ending": 1, "outer_planes_before_relaxing": "S, W at 1.6 Å", "hse06_gap_eV": 1.5, "spin_orbit_coupling_included": true, "bare_ionisation_energy_eV": 5.46, "bare_electron_affinity_eV": 3.95}, "film": {"formula": "AuZn", "space_group": "Pm-3m", "lattice_lengths_A": [3.14, 3.14, 3.14], "face": "(110)", "cells_in_the_ending": 1, "outer_planes_before_relaxing": "AuZn, AuZn at 2.2 Å", "bare_work_function_eV": 4.97}, "fit": "5 cells of AuZn(110) on 8 of WS₂(0001), with [001] along [11-20], in 69.5 Å² and 156 atoms; the film is strained by +0.9% and −1.2% in the plane and +0.1% along its normal", "values": {"electron_barrier_eV": 0.53, "hole_barrier_eV": 0.97, "work_of_separation_J_per_m2": 0.46, "shortest_distance_across_A": 2.84, "interface_dipole_eV": 0.48}, "standard_errors": {}, "definitions": {"electron_barrier_eV": "The substrate's conduction edge less the Fermi level.", "hole_barrier_eV": "The Fermi level less the substrate's valence edge.", "work_of_separation_J_per_m2": "The energy to part the interface into two relaxed slabs, with the film still strained.", "shortest_distance_across_A": "The shortest distance between an atom of the substrate and one of the film.", "interface_dipole_eV": "How far joining raises the film's levels against the substrate's, from where a common vacuum level puts them."}, "search": ["the learned potential PET-MAD, with D3's dispersion, relaxed 32 placings, and has a work of separation of 0.68 J/m² for this one", "WS₂ ends, before relaxing and in one cell of its face, in S, W at 1.6 Å", "AuZn ends, before relaxing and in one cell of its face, in AuZn, AuZn at 2.2 Å"], "other_endings": [], "bonding": "shortest distance across 2.84 Å (Au–S, the film's atom first); contacts within 1.17 times their covalent radii and 0.7 Å of both atoms' shortest: none", "structure": {"cell_A": [[3.167, 0.0, 0.0], [0.0, 21.944, 0.0], [0.0, 0.0, 50.4]], "symbols": "S W S S W S S W S S W S S W S S W S S W S S W S S W S S W S S W S S W S S W S S W S S W S S W S S W S S W S S W S S W S S W S S W S S W S S W S S W S S W S S W S S W S S W S S W S S W S S W S Au Zn Au Zn Au Zn Au Zn Au Zn Au Zn Au Zn Au Zn Au Zn Au Zn Au Zn Au Zn Au Zn Au Zn Au Zn Au Zn Au Zn Au Zn Au Zn Au Zn Au Zn Au Zn Au Zn Au Zn Au Zn Au Zn Au Zn Au Zn Au Zn Au Zn", "substrate_atoms": 96, "positions_from_the_learned_potential_A": [[1.58, 0.91, 7.4], [3.17, 1.83, 8.96], [1.58, 0.91, 10.53], [-0.0, 1.83, 13.58], [1.58, 0.91, 15.14], [-0.0, 1.83, 16.7], [1.58, 0.91, 19.79], [-0.0, 1.83, 21.35], [1.58, 0.91, 22.91], [3.16, 1.83, 25.97], [1.56, 0.92, 27.54], [3.16, 1.84, 29.1], [0.0, 3.66, 7.4], [1.58, 4.57, 8.96], [0.0, 3.66, 10.53], [1.58, 4.57, 13.58], [3.17, 3.66, 15.14], [1.58, 4.57, 16.7], [3.17, 3.66, 19.79], [1.58, 4.57, 21.35], [3.17, 3.66, 22.91], [1.6, 4.58, 25.96], [0.01, 3.66, 27.53], [1.61, 4.58, 29.09], [1.58, 6.4, 7.4], [3.17, 7.31, 8.96], [1.58, 6.4, 10.53], [-0.0, 7.31, 13.58], [1.58, 6.4, 15.14], [-0.0, 7.31, 16.7], [1.58, 6.4, 19.79], [-0.0, 7.31, 21.35], [1.58, 6.4, 22.91], [0.04, 7.32, 25.96], [1.62, 6.41, 27.54], [0.06, 7.33, 29.09], [0.0, 9.14, 7.4], [1.58, 10.06, 8.96], [0.0, 9.14, 10.53], [1.58, 10.06, 13.58], [3.17, 9.14, 15.14], [1.58, 10.06, 16.7], [3.17, 9.14, 19.79], [1.58, 10.06, 21.35], [3.17, 9.14, 22.91], [1.62, 10.07, 25.95], [0.04, 9.15, 27.52], [1.63, 10.07, 29.08], [1.58, 11.89, 7.4], [3.17, 12.8, 8.96], [1.58, 11.89, 10.53], [-0.0, 12.8, 13.58], [1.58, 11.89, 15.14], [-0.0, 12.8, 16.7], [1.58, 11.89, 19.79], [-0.0, 12.8, 21.35], [1.58, 11.89, 22.91], [0.01, 12.82, 25.97], [1.61, 11.9, 27.53], [0.02, 12.8, 29.1], [0.0, 14.63, 7.4], [1.58, 15.54, 8.96], [0.0, 14.63, 10.53], [1.58, 15.54, 13.58], [3.17, 14.63, 15.14], [1.58, 15.54, 16.7], [3.17, 14.63, 19.79], [1.58, 15.54, 21.35], [3.17, 14.63, 22.91], [1.57, 15.55, 25.98], [3.16, 14.64, 27.55], [1.55, 15.57, 29.11], [1.58, 17.37, 7.4], [3.17, 18.29, 8.96], [1.58, 17.37, 10.53], [3.17, 18.29, 13.58], [1.58, 17.37, 15.14], [3.17, 18.29, 16.7], [1.58, 17.37, 19.79], [3.17, 18.29, 21.35], [1.58, 17.37, 22.91], [3.13, 18.29, 25.96], [1.55, 17.38, 27.53], [3.12, 18.29, 29.09], [0.0, 20.11, 7.4], [1.58, 21.03, 8.96], [0.0, 20.12, 10.53], [1.58, 21.03, 13.58], [3.17, 20.12, 15.14], [1.58, 21.03, 16.7], [3.17, 20.12, 19.79], [1.58, 21.03, 21.35], [3.17, 20.12, 22.91], [1.55, 21.03, 25.97], [3.13, 20.12, 27.54], [1.53, 21.03, 29.1], [2.5, 20.63, 42.9], [0.92, 0.88, 43.0], [2.5, 0.88, 40.69], [0.92, 20.63, 40.72], [2.5, 20.63, 38.51], [0.92, 0.88, 38.51], [2.52, 0.86, 36.32], [0.94, 20.62, 36.27], [2.56, 20.6, 34.04], [0.95, 0.85, 34.14], [2.56, 0.91, 32.0], [1.03, 20.65, 31.74], [2.5, 16.24, 42.9], [0.92, 18.43, 43.0], [2.5, 18.43, 40.69], [0.92, 16.24, 40.72], [2.5, 16.24, 38.51], [0.92, 18.44, 38.51], [2.53, 18.44, 36.29], [0.93, 16.26, 36.29], [2.54, 16.24, 34.08], [0.98, 18.42, 34.07], [2.61, 18.41, 31.92], [0.98, 16.18, 31.78], [2.5, 11.85, 42.9], [0.92, 14.05, 43.0], [2.5, 14.05, 40.69], [0.92, 11.85, 40.72], [2.5, 11.85, 38.51], [0.92, 14.05, 38.51], [2.5, 14.07, 36.33], [0.9, 11.86, 36.34], [2.47, 11.82, 34.18], [0.92, 14.03, 34.17], [2.49, 13.99, 32.04], [0.86, 11.83, 31.9], [2.5, 7.46, 42.9], [0.92, 9.66, 43.0], [2.5, 9.66, 40.69], [0.92, 7.46, 40.72], [2.5, 7.47, 38.51], [0.92, 9.66, 38.51], [2.48, 9.65, 36.31], [0.89, 7.47, 36.29], [2.44, 7.44, 34.08], [0.86, 9.62, 34.1], [2.41, 9.66, 31.95], [0.81, 7.45, 31.75], [2.5, 3.07, 42.9], [0.92, 5.27, 43.0], [2.5, 5.27, 40.69], [0.92, 3.08, 40.72], [2.5, 3.08, 38.51], [0.92, 5.27, 38.51], [2.49, 5.28, 36.31], [0.92, 3.07, 36.36], [2.5, 3.06, 34.2], [0.88, 5.26, 34.11], [2.45, 5.24, 31.97], [0.91, 3.08, 31.94]], "relaxed_positions_A": [[1.58, 0.91, 7.4], [3.17, 1.83, 8.96], [1.58, 0.91, 10.53], [0.0, 1.83, 13.58], [1.58, 0.91, 15.14], [0.0, 1.83, 16.7], [1.58, 0.91, 19.79], [0.0, 1.83, 21.35], [1.58, 0.91, 22.91], [3.15, 1.83, 25.98], [1.56, 0.92, 27.55], [3.15, 1.84, 29.11], [0.0, 3.66, 7.4], [1.58, 4.57, 8.96], [0.0, 3.66, 10.53], [1.58, 4.57, 13.58], [3.17, 3.66, 15.14], [1.58, 4.57, 16.7], [3.17, 3.66, 19.79], [1.58, 4.57, 21.35], [3.17, 3.66, 22.91], [1.6, 4.58, 25.96], [0.01, 3.66, 27.53], [1.6, 4.58, 29.09], [1.58, 6.4, 7.4], [3.17, 7.31, 8.96], [1.58, 6.4, 10.53], [0.0, 7.31, 13.58], [1.58, 6.4, 15.14], [0.0, 7.31, 16.7], [1.58, 6.4, 19.79], [0.0, 7.31, 21.35], [1.58, 6.4, 22.91], [0.03, 7.32, 25.96], [1.62, 6.4, 27.53], [0.04, 7.33, 29.09], [0.0, 9.14, 7.4], [1.58, 10.06, 8.96], [0.0, 9.14, 10.53], [1.58, 10.06, 13.58], [3.17, 9.14, 15.14], [1.58, 10.06, 16.7], [3.17, 9.14, 19.79], [1.58, 10.06, 21.35], [3.17, 9.14, 22.91], [1.62, 10.07, 25.96], [0.04, 9.15, 27.52], [1.63, 10.06, 29.08], [1.58, 11.89, 7.4], [3.17, 12.8, 8.96], [1.58, 11.89, 10.53], [0.0, 12.8, 13.58], [1.58, 11.89, 15.14], [0.0, 12.8, 16.7], [1.58, 11.89, 19.79], [0.0, 12.8, 21.35], [1.58, 11.89, 22.91], [0.02, 12.82, 25.98], [1.61, 11.89, 27.53], [0.02, 12.8, 29.11], [0.0, 14.63, 7.4], [1.58, 15.54, 8.96], [0.0, 14.63, 10.53], [1.58, 15.54, 13.58], [3.17, 14.63, 15.14], [1.58, 15.54, 16.7], [3.17, 14.63, 19.79], [1.58, 15.54, 21.35], [3.17, 14.63, 22.91], [1.57, 15.55, 25.98], [3.16, 14.64, 27.55], [1.56, 15.57, 29.12], [1.58, 17.37, 7.4], [3.17, 18.29, 8.96], [1.58, 17.37, 10.53], [3.17, 18.29, 13.58], [1.58, 17.37, 15.14], [3.17, 18.29, 16.7], [1.58, 17.37, 19.79], [3.17, 18.29, 21.35], [1.58, 17.37, 22.91], [3.13, 18.3, 25.97], [1.55, 17.38, 27.54], [3.12, 18.29, 29.1], [0.0, 20.11, 7.4], [1.58, 21.03, 8.96], [0.0, 20.12, 10.53], [1.58, 21.03, 13.58], [3.17, 20.12, 15.14], [1.58, 21.03, 16.7], [3.17, 20.12, 19.79], [1.58, 21.03, 21.35], [3.17, 20.12, 22.91], [1.54, 21.04, 25.98], [3.12, 20.12, 27.54], [1.54, 21.03, 29.12], [2.5, 20.62, 42.96], [0.91, 0.87, 43.06], [2.5, 0.87, 40.75], [0.91, 20.62, 40.79], [2.5, 20.62, 38.57], [0.92, 0.87, 38.57], [2.51, 0.85, 36.38], [0.94, 20.61, 36.35], [2.56, 20.6, 34.14], [0.95, 0.85, 34.15], [2.55, 0.89, 31.99], [1.0, 20.64, 31.88], [2.5, 16.23, 42.96], [0.91, 18.42, 43.06], [2.5, 18.42, 40.75], [0.91, 16.23, 40.79], [2.5, 16.23, 38.57], [0.92, 18.43, 38.57], [2.52, 18.44, 36.35], [0.93, 16.25, 36.38], [2.53, 16.24, 34.19], [0.97, 18.42, 34.06], [2.56, 18.41, 31.88], [0.96, 16.2, 31.94], [2.5, 11.84, 42.96], [0.91, 14.04, 43.06], [2.5, 14.04, 40.75], [0.91, 11.84, 40.79], [2.5, 11.84, 38.57], [0.92, 14.04, 38.57], [2.5, 14.05, 36.39], [0.9, 11.85, 36.4], [2.47, 11.83, 34.24], [0.91, 14.04, 34.18], [2.48, 14.0, 32.03], [0.87, 11.83, 32.01], [2.5, 7.45, 42.96], [0.91, 9.65, 43.06], [2.5, 9.65, 40.75], [0.91, 7.45, 40.79], [2.5, 7.46, 38.57], [0.92, 9.65, 38.57], [2.48, 9.64, 36.37], [0.9, 7.46, 36.37], [2.45, 7.45, 34.17], [0.86, 9.63, 34.12], [2.43, 9.65, 31.94], [0.85, 7.45, 31.91], [2.5, 3.06, 42.96], [0.91, 5.26, 43.06], [2.5, 5.26, 40.75], [0.91, 3.07, 40.79], [2.5, 3.07, 38.57], [0.92, 5.26, 38.57], [2.49, 5.27, 36.37], [0.92, 3.06, 36.41], [2.5, 3.06, 34.25], [0.89, 5.26, 34.14], [2.48, 5.25, 31.97], [0.93, 3.07, 32.03]], "largest_force_eV_per_A": 0.014}, "notes_on_the_results": {"known_limit": "Against measurements of liquid metals on crystals with a gap, this method's works of separation did worse than predicting no change. They are those of ideal, clean faces, and can be many times the measured ones, above all on diamond, SiC and nitrides. "}, "run_times": ["structure search with the learned potential PET-MAD and D3 (156 atoms): 185 s on 16 vCPUs (AMD EPYC).", "r²SCAN+rVV10 potentials and edges of a bulk crystal in our DFT code (6 atoms): 7 s on 16 vCPUs (AMD EPYC).", "HSE06 band edges of a bulk crystal in our DFT code (6 atoms): 10 s on 16 vCPUs (AMD EPYC).", "r²SCAN+rVV10 relaxation of a slab in our DFT code, 3 runs (60 to 156 atoms): 79 to 1,022 s each on 16 vCPUs (AMD EPYC, Intel Xeon).", "r²SCAN+rVV10 single point of a slab in our DFT code (156 atoms): 302 s on 60 vCPUs (AMD EPYC).", "r²SCAN+rVV10 single point of a slab in our DFT code, 2 runs (60 to 96 atoms): 102 to 245 s each on 16 vCPUs (AMD EPYC, Intel Xeon)."]}